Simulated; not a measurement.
{"material": "P-4m2 CdZnTe₂(100) [zincblende (110)] on F-43m GaP(110)", "family": "junctions of semiconductors and insulators", "design": {"substrate": "GaP", "film": "CdZnTe2", "fit": 1}, "method": "One abrupt interface between two stoichiometric slabs in vacuum, at 0 K, with the film strained to the substrate. Indices are on the axes of each space group's standard setting. Each crystal was relaxed beforehand in r²SCAN+rVV10 in VASP. The learned potential PET-MAD ranked its faces and endings, and with D3 chose the arrangement, and but for magnetic metals and some other magnets set the film's thinning and inner displacements and each slab's far face, which DFT holds as they are. r²SCAN+rVV10 in our DFT code (PAW, 480 eV, dipole correction) relaxed up to 6 Å on each side of the interface, and the same atoms of each slab alone, for up to three pairs of endings. The values are those of the pair with the highest work of separation less the cost of its two cuts, which is the potential's less what the bare slabs gain in DFT. Band edges are those of the unstrained bulk crystals in HSE06, plus any spin–orbit shift from r²SCAN in VASP, lined up by the atoms' potentials in each slab's middle, and followed to the interface along any field there.", "check_against_measurements": {"summary": "The valence offsets were compared with published measurements on 103 pairs, whatever face was measured, and the conduction offsets on 40, many of them derived from measured gaps. They were 0.91 and 0.93 eV off (root mean square). Half of the valence offsets were within 0.38 eV, but 19 missed by over 1 eV, and the worst by 3.9 eV. Sorted afterwards, those with a face that is said to be made neutral by a partly filled plane, or with a warning of a field, did no better than predicting no change, and those with a gap of over 6 eV were about 1.2 eV off. The work and the dipole are unchecked. About a fifth of the library was added after this comparison: most of its magnets, ordered alloys and semimetals, every crystal of over 24 atoms, and those with Pr, Nd or a noble gas.", "properties": {"valence offset": {"bar": "missed, with a mean error in a change of 0.92 eV, against a bar of 0.35 and 1.76 for predicting no change", "least_change_taken_as_resolved": "0.95 eV"}, "conduction offset": {"bar": "missed, with a mean error in a change of 0.70 eV, against a bar of 0.35 and 1.42 for predicting no change", "least_change_taken_as_resolved": "0.95 eV"}}}, "known_limit": "Our DFT code often warns that a k-mesh, which is shifted off Γ, lacks the crystal's symmetry. For 107 bulk crystals with that warning, the HSE06 gaps were within 0.1 eV of VASP's. Its effect on the slabs is untested.", "warnings": ["Under this face, CdZnTe₂'s ordered cell has planes with unlike shares of Cd and Zn, where a random alloy's are alike. So its bare levels and the values belong to this ordering and ending, and needn't be the alloy's.", "CdZnTe₂ is a small ordered cell, which stands for a crystal whose mixed atoms are usually disordered. Its gap and band edges may differ from a random one's by a few tenths of an eV.", "Nothing tests how far the two crystals would react in time, or whether this interface could be grown. Other faces, endings or oxygen contents can give very different values."], "caution": "Some of these results are doubtful; see the notes after them.", "substrate": {"formula": "GaP", "space_group": "F-43m", "lattice_lengths_A": [5.434, 5.434, 5.434], "face": "(110)", "cells_in_the_ending": 1, "outer_planes_before_relaxing": "GaP, GaP at 1.9 Å", "on_the_relaxed_bare_face": "each element's outermost atom lies at a depth of 0.0 Å for P and 0.6 Å for Ga", "hse06_gap_eV": 2.21, "r2scan_rvv10_gap_without_spin_orbit_coupling_eV": 1.79, "spin_orbit_coupling_included": true, "bare_ionisation_energy_eV": 5.75, "bare_electron_affinity_eV": 3.53}, "film": {"formula": "CdZnTe2", "space_group": "P-4m2", "lattice_lengths_A": [4.431, 4.431, 6.381], "face": "(100)", "cells_in_the_ending": 1, "outer_planes_before_relaxing": "CdTe, ZnTe at 2.2 Å", "on_the_relaxed_bare_face": "each element's outermost atom lies at a depth of 0.0 Å for Te, 0.7 Å for Cd and 2.3 Å for Zn", "note": "The lattice lengths are the unstrained crystal's, and the bare levels the strained film's.", "hse06_gap_eV": 1.53, "r2scan_rvv10_gap_without_spin_orbit_coupling_eV": 1.36, "spin_orbit_coupling_included": true, "bare_ionisation_energy_eV": 5.3, "bare_electron_affinity_eV": 3.77}, "fit": "3 cells of CdZnTe₂(100) on 4 of GaP(110), with [011] along [1-10], in 83.5 Å² and 140 atoms; the film is strained by +0.1% and −1.7% in the plane and +0.9% along its normal", "values": {"valence_offset_eV": 0.15, "conduction_offset_eV": -0.54, "work_of_separation_J_per_m2": 0.53, "shortest_distance_across_A": 2.49, "interface_dipole_eV": -0.3, "alignment": "between types I and II, as the two valence edges are nearly level"}, "standard_errors": {}, "definitions": {"valence_offset_eV": "The film's valence edge less the substrate's.", "conduction_offset_eV": "The film's conduction edge less the substrate's.", "work_of_separation_J_per_m2": "The energy to part the interface into two relaxed slabs, with the film still strained.", "shortest_distance_across_A": "The shortest distance between an atom of the substrate and one of the film.", "interface_dipole_eV": "How far joining raises the film's levels against the substrate's, from where a common vacuum level puts them."}, "search": ["the learned potential PET-MAD, with D3's dispersion, relaxed 32 placings of 2 pairs of endings, and has a work of separation of 0.50 J/m² for this one", "GaP ends, before relaxing and in one cell of its face, in GaP, GaP at 1.9 Å", "CdZnTe₂ ends, before relaxing and in one cell of its face, in CdTe, ZnTe at 2.2 Å", "CdZnTe₂'s indices are on its ordered cell's axes, and its (100) is the (110) face of its parent zincblende"], "other_endings": ["in the same DFT with CdZnTe₂ ending in ZnTe, CdTe at 2.2 Å, which ranks 0.07 J/m² behind: valence offset +0.11 eV, conduction offset −0.58 eV, dipole −0.23 eV and work of separation 0.46 J/m², with a bare ionisation energy of 5.41 eV for CdZnTe₂ and Zn–P nearest across (its joined cell's furthest atom, of Zn, moved 0.88 Å)"], "bonding": "shortest distance across 2.49 Å (Te–P, the film's atom first); contacts within 1.17 times their covalent radii and 0.7 Å of both atoms' shortest: Te–P 1.2 per nm² at 2.49 Å, Cd–P 3.6 per nm² at 2.51–2.77 Å, Cd–Ga 1.2 per nm² at 2.55 Å, Te–Ga 2.4 per nm² at 2.69–2.74 Å", "structure": {"cell_A": [[7.685, 0.0, 0.0], [0.0, 10.869, 0.0], [0.0, 0.0, 53.76]], "symbols": "Ga P Ga P Ga P Ga P Ga P Ga P Ga P Ga P Ga P Ga P Ga P Ga P Ga P Ga P Ga P Ga P Ga P Ga P Ga P Ga P Ga P Ga P Ga P Ga P Ga P Ga P Ga P Ga P Ga P Ga P Ga P Ga P Ga P Ga P Ga P Ga P Ga P Ga P Ga P Ga P Zn Te Cd Te Zn Te Cd Te Zn Te Cd Te Zn Te Cd Te Zn Te Cd Te Zn Te Cd Te Zn Te Cd Te Zn Te Cd Te Zn Te Cd Te Zn Te Cd Te Zn Te Cd Te Zn Te Cd Te Zn Te Cd Te Zn Te Cd Te Zn Te Cd Te", "substrate_atoms": 80, "positions_from_the_learned_potential_A": [[1.92, 2.34, 7.46], [7.68, 1.2, 6.86], [7.68, 0.0, 8.91], [1.92, 4.08, 8.99], [1.92, 2.7, 10.92], [7.68, 1.34, 10.89], [0.0, 0.0, 12.82], [1.92, 4.08, 12.82], [1.92, 2.72, 14.74], [0.0, 1.36, 14.74], [0.0, 0.0, 16.66], [1.92, 4.08, 16.66], [1.92, 2.72, 18.59], [0.0, 1.36, 18.59], [7.67, 0.02, 20.48], [1.94, 4.05, 20.5], [1.92, 2.74, 22.45], [7.67, 1.44, 22.41], [0.12, 10.55, 23.87], [1.82, 4.24, 24.28], [1.92, 7.77, 7.46], [7.68, 6.64, 6.86], [7.68, 5.44, 8.91], [1.92, 9.51, 8.99], [1.92, 8.14, 10.92], [7.68, 6.77, 10.89], [0.0, 5.43, 12.82], [1.92, 9.51, 12.82], [1.92, 8.15, 14.74], [0.0, 6.79, 14.74], [0.0, 5.43, 16.66], [1.92, 9.51, 16.66], [1.92, 8.15, 18.59], [0.0, 6.79, 18.59], [0.02, 5.41, 20.51], [1.9, 9.53, 20.51], [1.95, 8.16, 22.42], [0.03, 6.75, 22.43], [7.47, 5.44, 24.4], [2.0, 9.36, 24.47], [5.76, 2.34, 7.46], [3.84, 1.2, 6.86], [3.84, 0.0, 8.91], [5.76, 4.08, 8.99], [5.77, 2.7, 10.92], [3.84, 1.34, 10.89], [3.84, 0.0, 12.82], [5.76, 4.08, 12.82], [5.76, 2.72, 14.74], [3.84, 1.36, 14.74], [3.84, 0.0, 16.66], [5.76, 4.08, 16.66], [5.76, 2.72, 18.59], [3.84, 1.36, 18.59], [3.82, 0.03, 20.54], [5.77, 4.06, 20.51], [5.68, 2.76, 22.48], [3.82, 1.34, 22.55], [3.95, 10.64, 24.34], [5.56, 4.11, 24.4], [5.76, 7.77, 7.46], [3.84, 6.64, 6.86], [3.84, 5.44, 8.91], [5.76, 9.51, 8.99], [5.77, 8.14, 10.92], [3.84, 6.77, 10.89], [3.84, 5.43, 12.82], [5.76, 9.51, 12.82], [5.76, 8.15, 14.74], [3.84, 6.79, 14.74], [3.84, 5.43, 16.66], [5.76, 9.51, 16.66], [5.76, 8.15, 18.59], [3.84, 6.79, 18.59], [3.85, 5.41, 20.47], [5.75, 9.54, 20.47], [5.81, 8.07, 22.28], [3.85, 6.8, 22.32], [3.79, 5.68, 24.37], [5.89, 9.34, 24.23], [3.06, 9.73, 46.1], [0.87, 0.03, 46.9], [7.32, 10.04, 44.53], [4.62, 10.84, 44.35], [3.4, 9.98, 42.18], [0.93, 0.09, 42.18], [7.24, 9.99, 39.95], [4.56, 10.81, 39.94], [3.4, 9.98, 37.71], [0.93, 0.09, 37.71], [7.24, 9.99, 35.47], [4.56, 10.81, 35.47], [3.4, 9.98, 33.24], [0.93, 0.09, 33.24], [7.26, 10.02, 30.98], [4.58, 10.83, 31.08], [3.29, 10.05, 28.95], [0.81, 10.82, 28.59], [6.86, 9.25, 26.69], [4.67, 0.2, 26.93], [5.62, 6.11, 46.1], [3.43, 7.28, 46.9], [2.19, 6.41, 44.53], [7.18, 7.22, 44.35], [5.96, 6.36, 42.18], [3.49, 7.33, 42.18], [2.11, 6.36, 39.95], [7.12, 7.19, 39.94], [5.96, 6.36, 37.71], [3.49, 7.33, 37.71], [2.11, 6.36, 35.47], [7.12, 7.19, 35.47], [5.96, 6.36, 33.24], [3.49, 7.33, 33.24], [2.21, 6.34, 30.93], [7.24, 7.22, 31.08], [6.09, 6.32, 28.92], [3.69, 7.45, 28.78], [2.83, 7.28, 26.11], [0.05, 6.61, 26.81], [0.5, 2.49, 46.1], [5.99, 3.66, 46.9], [4.76, 2.79, 44.53], [2.06, 3.6, 44.35], [0.84, 2.73, 42.18], [6.06, 3.71, 42.18], [4.67, 2.74, 39.95], [2.0, 3.56, 39.94], [0.84, 2.73, 37.71], [6.06, 3.71, 37.71], [4.67, 2.74, 35.47], [2.0, 3.56, 35.47], [0.84, 2.73, 33.24], [6.06, 3.71, 33.24], [4.58, 2.74, 31.09], [1.92, 3.54, 30.9], [0.7, 2.65, 28.68], [5.98, 3.71, 28.87], [4.75, 3.0, 26.5], [1.88, 2.66, 26.21]], "relaxed_positions_A": [[1.92, 2.34, 7.46], [7.68, 1.2, 6.86], [7.68, 0.0, 8.91], [1.92, 4.08, 8.99], [1.92, 2.7, 10.92], [7.68, 1.34, 10.89], [0.0, 0.0, 12.82], [1.92, 4.08, 12.82], [1.92, 2.72, 14.74], [0.0, 1.36, 14.74], [0.0, 0.0, 16.66], [1.92, 4.08, 16.66], [1.92, 2.72, 18.59], [0.0, 1.36, 18.59], [7.67, 0.01, 20.49], [1.94, 4.06, 20.5], [1.92, 2.74, 22.46], [7.67, 1.43, 22.41], [0.12, 10.54, 23.87], [1.82, 4.23, 24.29], [1.92, 7.77, 7.46], [7.68, 6.64, 6.86], [7.68, 5.44, 8.91], [1.92, 9.51, 8.99], [1.92, 8.14, 10.92], [7.68, 6.77, 10.89], [0.0, 5.43, 12.82], [1.92, 9.51, 12.82], [1.92, 8.15, 14.74], [0.0, 6.79, 14.74], [0.0, 5.43, 16.66], [1.92, 9.51, 16.66], [1.92, 8.15, 18.59], [0.0, 6.79, 18.59], [0.02, 5.4, 20.51], [1.9, 9.52, 20.52], [1.95, 8.15, 22.44], [0.03, 6.75, 22.44], [7.48, 5.43, 24.42], [2.01, 9.36, 24.49], [5.76, 2.34, 7.46], [3.84, 1.2, 6.86], [3.84, 0.0, 8.91], [5.76, 4.08, 8.99], [5.77, 2.7, 10.92], [3.84, 1.34, 10.89], [3.84, 0.0, 12.82], [5.76, 4.08, 12.82], [5.76, 2.72, 14.74], [3.84, 1.36, 14.74], [3.84, 0.0, 16.66], [5.76, 4.08, 16.66], [5.76, 2.72, 18.59], [3.84, 1.36, 18.59], [3.82, 0.02, 20.55], [5.77, 4.06, 20.52], [5.69, 2.76, 22.5], [3.82, 1.34, 22.55], [3.96, 10.65, 24.34], [5.58, 4.11, 24.42], [5.76, 7.77, 7.46], [3.84, 6.64, 6.86], [3.84, 5.44, 8.91], [5.76, 9.51, 8.99], [5.77, 8.14, 10.92], [3.84, 6.77, 10.89], [3.84, 5.43, 12.82], [5.76, 9.51, 12.82], [5.76, 8.15, 14.74], [3.84, 6.79, 14.74], [3.84, 5.43, 16.66], [5.76, 9.51, 16.66], [5.76, 8.15, 18.59], [3.84, 6.79, 18.59], [3.85, 5.42, 20.48], [5.75, 9.53, 20.48], [5.8, 8.07, 22.31], [3.84, 6.79, 22.35], [3.78, 5.65, 24.41], [5.89, 9.34, 24.25], [3.06, 9.74, 46.11], [0.87, 0.04, 46.91], [7.32, 10.04, 44.54], [4.62, 10.85, 44.36], [3.4, 9.99, 42.19], [0.93, 0.09, 42.2], [7.24, 10.0, 39.96], [4.56, 10.82, 39.96], [3.4, 9.99, 37.72], [0.93, 0.09, 37.72], [7.24, 10.0, 35.49], [4.56, 10.82, 35.48], [3.4, 9.99, 33.25], [0.93, 0.09, 33.25], [7.27, 10.03, 30.98], [4.58, 10.84, 31.1], [3.3, 10.08, 28.95], [0.82, 10.84, 28.6], [6.87, 9.25, 26.7], [4.69, 0.21, 26.95], [5.62, 6.12, 46.11], [3.43, 7.29, 46.91], [2.2, 6.42, 44.54], [7.18, 7.23, 44.36], [5.96, 6.36, 42.19], [3.5, 7.34, 42.2], [2.11, 6.37, 39.96], [7.12, 7.2, 39.96], [5.96, 6.36, 37.72], [3.5, 7.34, 37.72], [2.11, 6.37, 35.49], [7.12, 7.2, 35.48], [5.96, 6.36, 33.25], [3.5, 7.34, 33.25], [2.21, 6.35, 30.93], [7.24, 7.23, 31.09], [6.09, 6.34, 28.92], [3.69, 7.46, 28.81], [2.87, 7.3, 26.12], [0.07, 6.62, 26.82], [0.5, 2.5, 46.11], [6.0, 3.67, 46.91], [4.76, 2.8, 44.54], [2.06, 3.61, 44.36], [0.84, 2.74, 42.19], [6.06, 3.72, 42.2], [4.68, 2.75, 39.96], [2.0, 3.57, 39.96], [0.84, 2.74, 37.72], [6.06, 3.72, 37.72], [4.68, 2.75, 35.49], [2.0, 3.57, 35.48], [0.84, 2.74, 33.25], [6.06, 3.72, 33.25], [4.58, 2.74, 31.1], [1.92, 3.54, 30.91], [0.7, 2.68, 28.67], [5.98, 3.73, 28.89], [4.75, 3.0, 26.51], [1.87, 2.62, 26.2]], "largest_force_eV_per_A": 0.019}, "notes_on_the_results": {"warnings": ["The joined cell has rearranged, moving an atom of Cd in CdZnTe₂ by 1.3 Å, and another search could end elsewhere."]}, "run_times": ["structure search with the learned potential PET-MAD and D3 (140 atoms): 265 s on 16 vCPUs (AMD EPYC).", "r²SCAN+rVV10 potentials and edges of a bulk crystal in our DFT code, 2 runs (2 to 4 atoms): 3 to 5 s each on 16 vCPUs (AMD EPYC).", "HSE06 band edges of a bulk crystal in our DFT code, 2 runs (2 to 4 atoms): 8 s each on 16 vCPUs (AMD EPYC, Intel Xeon).", "r²SCAN+rVV10 relaxation of a slab in our DFT code, 5 runs (60 to 140 atoms): 28 to 228 s each on 16 vCPUs (AMD EPYC, Intel Xeon).", "r²SCAN+rVV10 single point of a slab in our DFT code, 5 runs (60 to 140 atoms): 46 to 229 s each on 16 vCPUs (AMD EPYC, Intel Xeon)."]}